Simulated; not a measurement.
{"material": "Fm-3m ThSe(100) on I-42m Cu₂CdSiTe₄(001)", "family": "metals on semiconductors and insulators", "design": {"substrate": "Cu2CdSiTe4", "film": "ThSe", "fit": 1}, "method": "One abrupt interface between two stoichiometric slabs in vacuum, at 0 K, with the film strained to the substrate. Each crystal was relaxed beforehand in r²SCAN+rVV10 in VASP. The learned potential PET-MAD ranked its faces and endings, and with D3 chose the arrangement, and but for a ferromagnet set the film's thinning and inner displacements and each slab's far face, which DFT holds as they are. r²SCAN+rVV10 in our DFT code (PAW, 480 eV, dipole correction) relaxed up to 6 Å on each side of the interface, and the same atoms of each slab alone, for up to three pairs of endings. The values are those of the pair with the highest work of separation less what its two cuts cost in the potential. Band edges are those of the unstrained bulk crystals in HSE06, plus any spin–orbit shift from r²SCAN in VASP, lined up by the atoms' potentials in each slab's middle, and followed to the interface along any field there.", "check_against_measurements": {"summary": "The barriers were compared with published measurements on 249 pairs, whatever face was measured and with a pair's two barriers related by its measured gap, and were 0.45 eV off for electrons and 0.53 for holes (root mean square), with the largest misses on wide gaps. Their differences between two substrates under one metal beat predicting none, though for electrons only narrowly without the gaps of over 5 eV, but those between two metals on one substrate didn't: they were 0.44 eV off against 0.38, though 70% of those measured at 0.2 eV or more had the right sign. The works were compared with those of 62 pairs, mostly from liquid drops on ceramics or glass and then raised by 28% (the median by which the solid metals' calculated surface energies exceed their liquids' measured surface tensions), and were 0.76 J/m² too high on average, most of all on nitrides, SiC and diamond, and their differences were worse than predicting none (1.04 against 0.54 J/m²). The dipole is unchecked. Where two metals' barriers were calculated to differ by 0.65 eV or more, the measured difference was typically a third of that, so a ranking of metals is the calculation's, and may not hold in real contacts. The 25 electron barriers that were calculated at 0.6 eV or less, with 1.5 eV or more for holes, were 0.5 eV too low on average. About a fifth of the library was added after this comparison: most of its magnets, ordered alloys and semimetals, every crystal of over 24 atoms, and those with Pr, Nd or a noble gas. Eleven electron barriers with those metals, seven of them Cr's, were then 0.77 eV off, or 0.43 without Cr on BN, which was 2.2 eV too low. Three more were stopped unfinished.", "properties": {"electron barrier": {"bar": "missed, with an error in a change of substrate of 0.63 eV, against a bar of 0.40 and 1.31 for predicting no change", "least_change_taken_as_resolved": "0.65 eV"}, "hole barrier": {"bar": "missed, with an error in a change of substrate of 0.80 eV, against a bar of 0.40 and 1.71 for predicting no change", "least_change_taken_as_resolved": "0.8 eV"}}, "failed": {"a barrier's change between two metals on one substrate": "an error of 0.44 eV, against a bar of 0.40 and 0.38 for predicting no change", "work of separation": "an error in a change of 1.04 J/m², against a bar of 0.45 and 0.54 for predicting no change"}}, "warnings": ["Nothing tests whether the two crystals would react, or whether this interface could be grown. Other faces, endings or oxygen contents can give very different values."], "caution": "Some of these results are doubtful; see the notes after them.", "substrate": {"formula": "Cu2CdSiTe4", "space_group": "I-42m", "lattice_lengths_A": [6.119, 6.119, 11.788], "face": "(001)", "cells_in_the_ending": 1, "outer_planes_before_relaxing": "Cu, Te₂ at 1.4 Å, CdSi at 2.9 Å", "hse06_gap_eV": 1.14, "spin_orbit_coupling_included": true, "bare_ionisation_energy_eV": 4.86, "bare_electron_affinity_eV": 3.72}, "film": {"formula": "ThSe", "space_group": "Fm-3m", "lattice_lengths_A": [5.926, 5.926, 5.926], "face": "(100)", "cells_in_the_ending": 1, "outer_planes_before_relaxing": "ThSe, ThSe at 3.0 Å", "bare_work_function_eV": 2.56}, "fit": "2 cells of ThSe(100) on 1 of Cu₂CdSiTe₄(001), with [010] along [100], in 37.4 Å² and 48 atoms; the film is strained by +3.3% and +3.3% in the plane and −1.0% along its normal", "values": {"electron_barrier_eV": 0.14, "hole_barrier_eV": 1.0, "work_of_separation_J_per_m2": 1.1, "shortest_distance_across_A": 2.71, "interface_dipole_eV": -1.3}, "standard_errors": {"electron_barrier_eV": 0.2, "hole_barrier_eV": 0.2}, "definitions": {"electron_barrier_eV": "The substrate's conduction edge less the Fermi level.", "hole_barrier_eV": "The Fermi level less the substrate's valence edge.", "work_of_separation_J_per_m2": "The energy to part the interface into two relaxed slabs, with the film still strained.", "shortest_distance_across_A": "The shortest distance between an atom of the substrate and one of the film.", "interface_dipole_eV": "How far joining raises the film's levels against the substrate's, from where a common vacuum level puts them.", "standard_errors": "Rough allowances for tied endings, a field in a slab or charge in r²SCAN's bands. They aren't statistical, and leave out the method's own error."}, "search": ["the learned potential PET-MAD, with D3's dispersion, relaxed 32 placings, and has a work of separation of 1.04 J/m² for this one", "Cu₂CdSiTe₄ ends, before relaxing and in one cell of its face, in Cu, Te₂ at 1.4 Å, CdSi at 2.9 Å", "ThSe ends, before relaxing and in one cell of its face, in ThSe, ThSe at 3.0 Å"], "other_endings": [], "bonding": "shortest distance across 2.71 Å (Se–Cu, the film's atom first); contacts within 1.17 times their covalent radii and 0.7 Å of both atoms' shortest: Se–Cu 5.3 per nm² at 2.71–2.85 Å, Th–Cu 5.3 per nm² at 3.02–3.04 Å, Th–Te 5.3 per nm² at 3.21 Å", "structure": {"cell_A": [[6.119, 0.0, 0.0], [0.0, 6.119, 0.0], [0.0, 0.0, 46.08]], "symbols": "Cu Te Te Cd Si Te Te Cu Cu Te Te Cd Si Te Te Cu Cu Te Te Cd Si Te Te Cu Cu Te Te Cd Si Te Te Cu Th Se Th Se Th Se Th Se Th Se Th Se Th Se Th Se", "substrate_atoms": 32, "positions_from_the_learned_potential_A": [[3.05, 0.03, 6.56], [1.2, 4.6, 6.56], [4.94, 1.54, 6.56], [3.05, 3.06, 8.1], [6.12, 0.0, 8.2], [4.69, 4.71, 9.77], [1.42, 1.41, 9.77], [6.12, 3.06, 11.12], [3.06, 6.12, 11.12], [4.46, 1.65, 12.48], [1.65, 4.46, 12.48], [6.12, 6.12, 14.07], [3.06, 3.06, 14.07], [1.65, 1.65, 15.66], [4.46, 4.46, 15.66], [3.06, 6.12, 17.01], [6.12, 3.06, 17.01], [1.4, 4.71, 18.37], [4.71, 1.4, 18.37], [3.06, 3.06, 19.96], [6.12, 6.12, 19.96], [4.71, 4.71, 21.55], [1.4, 1.4, 21.55], [6.12, 3.06, 22.91], [3.06, 6.12, 22.91], [4.46, 1.66, 24.27], [1.66, 4.45, 24.27], [6.12, 6.11, 25.78], [3.06, 3.05, 25.86], [1.73, 1.5, 27.43], [4.41, 4.59, 27.43], [6.09, 3.01, 28.42], [1.6, 4.29, 39.05], [1.59, 1.25, 39.52], [1.53, 1.68, 36.48], [1.53, 4.75, 36.27], [1.73, 4.63, 33.27], [1.37, 1.6, 33.53], [1.72, 1.59, 30.65], [1.39, 4.63, 30.28], [4.66, 1.23, 39.05], [4.65, 4.31, 39.52], [4.59, 4.74, 36.48], [4.59, 1.69, 36.27], [4.42, 1.83, 33.26], [4.78, 4.87, 33.53], [4.42, 4.55, 30.66], [4.76, 1.49, 30.26]], "relaxed_positions_A": [[3.05, 0.03, 6.56], [1.2, 4.6, 6.56], [4.94, 1.54, 6.56], [3.05, 3.06, 8.1], [6.12, 0.0, 8.2], [4.69, 4.71, 9.77], [1.42, 1.41, 9.77], [6.12, 3.06, 11.12], [3.06, 6.12, 11.12], [4.46, 1.65, 12.48], [1.65, 4.46, 12.48], [6.12, 6.12, 14.07], [3.06, 3.06, 14.07], [1.65, 1.65, 15.66], [4.46, 4.46, 15.66], [3.06, 6.12, 17.01], [6.12, 3.06, 17.01], [1.4, 4.71, 18.37], [4.71, 1.4, 18.37], [3.06, 3.06, 19.96], [6.12, 6.12, 19.96], [4.71, 4.71, 21.55], [1.4, 1.4, 21.55], [6.12, 3.06, 22.91], [3.06, 6.12, 22.91], [4.45, 1.68, 24.28], [1.66, 4.45, 24.27], [6.12, 6.13, 25.76], [3.06, 3.07, 25.96], [1.67, 1.48, 27.51], [4.51, 4.61, 27.5], [6.12, 3.02, 28.64], [1.69, 4.04, 39.17], [1.69, 1.0, 39.64], [1.62, 1.43, 36.6], [1.62, 4.51, 36.39], [1.54, 4.67, 33.41], [1.66, 1.61, 33.65], [1.6, 1.52, 30.71], [1.58, 4.6, 30.41], [4.75, 0.98, 39.17], [4.75, 4.06, 39.64], [4.68, 4.49, 36.6], [4.68, 1.45, 36.39], [4.72, 1.43, 33.4], [4.6, 4.5, 33.64], [4.61, 4.65, 30.71], [4.63, 1.56, 30.38]], "largest_force_eV_per_A": 0.063}, "notes_on_the_results": {"known_limit": "An outer plane is only partly filled on Cu₂CdSiTe₄(001) (which keeps Cu of a plane of Cu₂). Such a face's bare levels may be far from a real surface's, and so may the line-up where the crystals hardly bond. Against measurements of liquid metals on crystals with a gap, this method's works of separation did worse than predicting no change. They are those of ideal, clean faces, and can be many times the measured ones, above all on diamond, SiC and nitrides. Our DFT code often warns that a k-mesh, which is shifted off Γ, lacks the crystal's symmetry. For 107 bulk crystals with that warning, the HSE06 gaps were within 0.1 eV of VASP's. Its effect on the slabs is untested. ", "warnings": ["The Fermi level has reached r²SCAN's own conduction band, whose carriers hold it back, so the barriers are less sure. The edges are read just behind the relaxed atoms."]}, "run_times": ["structure search with the learned potential PET-MAD and D3 (48 atoms): 160 s on 16 vCPUs (AMD EPYC).", "r²SCAN+rVV10 potentials and edges of a bulk crystal in our DFT code (8 atoms): 8 s on 16 vCPUs (AMD EPYC).", "HSE06 band edges of a bulk crystal in our DFT code (8 atoms): 15 s on 16 vCPUs (AMD EPYC).", "r²SCAN+rVV10 relaxation of a slab in our DFT code, 3 runs (16 to 48 atoms): 39 to 282 s each on 16 vCPUs (AMD EPYC).", "r²SCAN+rVV10 single point of a slab in our DFT code, 3 runs (16 to 48 atoms): 18 to 80 s each on 16 vCPUs (AMD EPYC, Intel Xeon)."]}